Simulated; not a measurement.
{"material": "Pm-3m ScPt₃(110) on F-43m AlP(110)", "family": "metals on semiconductors and insulators", "design": {"substrate": "AlP", "film": "ScPt3", "fit": 1}, "method": "One abrupt interface between two stoichiometric slabs in vacuum, at 0 K, with the film strained to the substrate. Indices are on the axes of each space group's standard setting. Each crystal was relaxed beforehand in r²SCAN+rVV10 in VASP. The learned potential PET-MAD ranked its faces and endings, and with D3 chose the arrangement, and but for magnetic metals and some other magnets set the film's thinning and inner displacements and each slab's far face, which DFT holds as they are. r²SCAN+rVV10 in our DFT code (PAW, 480 eV, dipole correction) relaxed up to 6 Å on each side of the interface, and the same atoms of each slab alone, for up to three pairs of endings. The values are those of the pair with the highest work of separation less the cost of its two cuts, which is the potential's less what the bare slabs gain in DFT. Band edges are those of the unstrained bulk crystals in HSE06, plus any spin–orbit shift from r²SCAN in VASP, lined up by the atoms' potentials in each slab's middle, and followed to the interface along any field there.", "check_against_measurements": {"summary": "The barriers were compared with published measurements on 249 pairs, whatever face was measured and with a pair's two barriers related by its measured gap, and were 0.45 eV off for electrons and 0.53 for holes (root mean square), with the largest misses on wide gaps. Their differences between two substrates under one metal beat predicting none, though for electrons only narrowly without the gaps of over 5 eV, but those between two metals on one substrate didn't: they were 0.44 eV off against 0.38, though 70% of those measured at 0.2 eV or more had the right sign. The works were compared with those of 62 pairs, mostly from liquid drops on ceramics or glass and then raised by 28% (the median by which the solid metals' calculated surface energies exceed their liquids' measured surface tensions), and were 0.76 J/m² too high on average, most of all on nitrides, SiC and diamond, and their differences were worse than predicting none (1.04 against 0.54 J/m²). The dipole is unchecked. Where two metals' barriers were calculated to differ by 0.65 eV or more, the measured difference was typically a third of that, so a ranking of metals is the calculation's, and may not hold in real contacts. The 25 electron barriers that were calculated at 0.6 eV or less, with 1.5 eV or more for holes, were 0.5 eV too low on average. About a fifth of the library was added after this comparison: most of its magnets, ordered alloys and semimetals, every crystal of over 24 atoms, and those with Pr, Nd or a noble gas. Eleven electron barriers with those metals, seven of them Cr's, were then 0.77 eV off, or 0.43 without Cr on BN, which was 2.2 eV too low. Three more were stopped unfinished.", "properties": {"electron barrier": {"bar": "missed, with an error in a change of substrate of 0.63 eV, against a bar of 0.40 and 1.31 for predicting no change", "least_change_taken_as_resolved": "0.65 eV"}, "hole barrier": {"bar": "missed, with an error in a change of substrate of 0.80 eV, against a bar of 0.40 and 1.71 for predicting no change", "least_change_taken_as_resolved": "0.8 eV"}}, "failed": {"a barrier's change between two metals on one substrate": "an error of 0.44 eV, against a bar of 0.40 and 0.38 for predicting no change", "work of separation": "an error in a change of 1.04 J/m², against a bar of 0.45 and 0.54 for predicting no change"}}, "known_limit": "Against measurements of liquid metals on crystals with a gap, this method's works of separation did worse than predicting no change. They are those of ideal, clean faces, and can be many times the measured ones, above all on diamond, SiC and nitrides. Our DFT code often warns that a k-mesh, which is shifted off Γ, lacks the crystal's symmetry. For 107 bulk crystals with that warning, the HSE06 gaps were within 0.1 eV of VASP's. Its effect on the slabs is untested.", "warnings": ["Nothing tests how far the two crystals would react in time, or whether this interface could be grown. Other faces, endings or oxygen contents can give very different values."], "substrate": {"formula": "AlP", "space_group": "F-43m", "lattice_lengths_A": [5.464, 5.464, 5.464], "face": "(110)", "cells_in_the_ending": 1, "outer_planes_before_relaxing": "AlP, AlP at 1.9 Å", "on_the_relaxed_bare_face": "each element's outermost atom lies at a depth of 0.0 Å for P and 0.6 Å for Al", "hse06_gap_eV": 2.27, "r2scan_rvv10_gap_without_spin_orbit_coupling_eV": 1.86, "spin_orbit_coupling_included": false, "bare_ionisation_energy_eV": 6.28, "bare_electron_affinity_eV": 4.02}, "film": {"formula": "ScPt3", "space_group": "Pm-3m", "lattice_lengths_A": [3.973, 3.973, 3.973], "face": "(110)", "cells_in_the_ending": 1, "outer_planes_before_relaxing": "Pt₂, ScPt at 1.4 Å, Pt₂ at 2.8 Å", "on_the_relaxed_bare_face": "each element's outermost atom lies at a depth of 0.0 Å for Pt and 1.3 Å for Sc", "note": "The lattice lengths are the unstrained crystal's, and the bare levels the strained film's.", "bare_work_function_eV": 4.98}, "fit": "1 cell of ScPt₃(110) on 1 of AlP(110), with [001] along [1-10], in 21.1 Å² and 40 atoms; the film is strained by −2.8% and −2.8% in the plane and +3.0% along its normal", "values": {"electron_barrier_eV": 0.87, "hole_barrier_eV": 1.4, "work_of_separation_J_per_m2": 3.1, "shortest_distance_across_A": 2.24, "interface_dipole_eV": 0.09}, "standard_errors": {}, "definitions": {"electron_barrier_eV": "The substrate's conduction edge less the Fermi level.", "hole_barrier_eV": "The Fermi level less the substrate's valence edge.", "work_of_separation_J_per_m2": "The energy to part the interface into two relaxed slabs, with the film still strained.", "shortest_distance_across_A": "The shortest distance between an atom of the substrate and one of the film.", "interface_dipole_eV": "How far joining raises the film's levels against the substrate's, from where a common vacuum level puts them."}, "search": ["the learned potential PET-MAD, with D3's dispersion, relaxed 32 placings of 2 pairs of endings, and has a work of separation of 3.27 J/m² for this one", "AlP ends, before relaxing and in one cell of its face, in AlP, AlP at 1.9 Å", "ScPt₃ ends, before relaxing and in one cell of its face, in Pt₂, ScPt at 1.4 Å, Pt₂ at 2.8 Å"], "other_endings": ["in the same DFT with ScPt₃ ending in ScPt, Pt₂ at 1.4 Å, ScPt at 2.8 Å, which ranks 0.85 J/m² behind: electron barrier 1.13 eV, hole barrier 1.13 eV, dipole −1.56 eV and work of separation 2.25 J/m², with a bare work function of 3.59 eV for ScPt₃ and Pt–P nearest across (its joined cell's furthest atom, of P, moved 0.16 Å)"], "bonding": "shortest distance across 2.24 Å (Pt–P, the film's atom first); contacts within 1.17 times their covalent radii and 0.7 Å of both atoms' shortest: Pt–P 9.5 per nm² at 2.24–2.35 Å, Pt–Al 9.5 per nm² at 2.48–2.53 Å", "structure": {"cell_A": [[3.863, 0.0, 0.0], [0.0, 5.464, 0.0], [0.0, 0.0, 46.08]], "symbols": "Al P Al P Al P Al P Al P Al P Al P Al P Al P Al P Sc Pt Pt Pt Sc Pt Pt Pt Sc Pt Pt Pt Sc Pt Pt Pt Sc Pt Pt Pt", "substrate_atoms": 20, "positions_from_the_learned_potential_A": [[1.93, 2.33, 7.56], [3.86, 1.22, 6.96], [3.86, 0.0, 8.98], [1.93, 4.1, 9.07], [1.93, 2.72, 11.01], [0.0, 1.34, 10.97], [0.0, 0.0, 12.92], [1.93, 4.1, 12.92], [1.93, 2.73, 14.85], [0.0, 1.37, 14.85], [0.0, 0.0, 16.78], [1.93, 4.1, 16.78], [1.93, 2.73, 18.71], [0.0, 1.37, 18.71], [3.86, 0.01, 20.65], [1.93, 4.11, 20.62], [1.94, 2.71, 22.49], [0.0, 1.36, 22.59], [3.8, 0.07, 24.58], [1.82, 3.99, 24.44], [3.83, 4.03, 39.12], [3.83, 1.3, 39.05], [1.9, 2.68, 37.83], [1.9, 5.38, 37.83], [3.83, 1.3, 36.31], [3.83, 4.03, 36.36], [1.9, 5.39, 34.88], [1.9, 2.67, 34.88], [3.83, 4.03, 33.45], [3.83, 1.3, 33.45], [1.9, 2.67, 32.01], [1.9, 5.4, 32.01], [3.83, 1.3, 30.57], [3.83, 4.04, 30.57], [1.9, 5.39, 29.13], [1.9, 2.67, 29.15], [3.83, 4.02, 27.68], [3.83, 1.3, 27.71], [1.89, 2.7, 26.28], [1.91, 0.06, 26.2]], "relaxed_positions_A": [[1.93, 2.33, 7.56], [3.86, 1.22, 6.96], [3.86, 0.0, 8.98], [1.93, 4.1, 9.07], [1.93, 2.72, 11.01], [0.0, 1.34, 10.97], [0.0, 0.0, 12.92], [1.93, 4.1, 12.92], [1.93, 2.73, 14.85], [0.0, 1.37, 14.85], [0.0, 0.0, 16.78], [1.93, 4.1, 16.78], [1.93, 2.73, 18.71], [0.0, 1.37, 18.71], [3.86, 0.01, 20.66], [1.93, 4.11, 20.63], [1.94, 2.71, 22.51], [0.0, 1.35, 22.61], [3.81, 0.08, 24.63], [1.81, 3.98, 24.48], [3.83, 4.05, 39.16], [3.83, 1.32, 39.09], [1.9, 2.7, 37.87], [1.9, 5.4, 37.87], [3.83, 1.32, 36.35], [3.83, 4.05, 36.39], [1.9, 5.41, 34.92], [1.9, 2.69, 34.92], [3.83, 4.05, 33.49], [3.83, 1.32, 33.49], [1.9, 2.69, 32.04], [1.9, 5.42, 32.04], [3.83, 1.32, 30.6], [3.83, 4.05, 30.6], [1.9, 5.41, 29.16], [1.9, 2.68, 29.18], [3.83, 4.03, 27.72], [3.83, 1.3, 27.77], [1.89, 2.71, 26.33], [1.91, 0.08, 26.23]], "largest_force_eV_per_A": 0.013}, "run_times": ["structure search with the learned potential PET-MAD and D3 (40 atoms): 138 s on 16 vCPUs (AMD EPYC).", "r²SCAN+rVV10 potentials and edges of a bulk crystal in our DFT code (2 atoms): 12 s on 16 vCPUs (AMD EPYC).", "HSE06 band edges of a bulk crystal in our DFT code (2 atoms): 4 s on 16 vCPUs (AMD EPYC).", "r²SCAN+rVV10 relaxation of a slab in our DFT code, 5 runs (20 to 40 atoms): 25 to 69 s each on 16 vCPUs (AMD EPYC, Intel Xeon).", "r²SCAN+rVV10 single point of a slab in our DFT code, 5 runs (20 to 40 atoms): 14 to 62 s each on 16 vCPUs (AMD EPYC)."]}